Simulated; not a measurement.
{"series": "A film of a wurtzite-type crystal (0001), 8 cation planes thick, at the polar bulk's lattice, between Al(111) electrodes, polarised upwards, with one N vacancy in the layer of cation plane 6", "what_changes": "the film", "about": "These values are gathered from the members' own records, and the series may have further members that aren't given here. A pair of members is compared in the methods that have both. The methods disagree on it if two put it in opposite orders, each by more than any stated margin, and it's otherwise too close to tell if one is within that margin. Signs are counted likewise. A percentage is null where the mean size is within the margin. Agreement between methods doesn't show that they're right.", "quantities": [{"quantity": "the energy to make the defect, in eV, against half of N₂", "methods_and_checks": ["Each is a shorted, periodic stack at 0 K, relaxed in r²SCAN+rVV10 in VASP from one domain, with interfaces that the learned potential PET-MAD proposed. The other methods are single points on that structure. The electrodes are strained onto the film, by amounts and in cells that can differ between members. An alloy is one ordered arrangement. A stack with an electrode of pure Fe, Co or Ni has collinear spin, and any other has no spin, even if it's magnetic. A defect can trade electrons with the electrodes, and a charged one is then a sheet of charge, which can cost more than a dilute one would. These energies have no measured values to be checked against. Faces of nearly the same energy can have very different barriers, and the search can miss a lower one. Between HfO₂, Hf₀.₅Zr₀.₅O₂ and ZrO₂ on one electrode, beyond the usual shift between those films, 30% of the barriers differed by over 0.25 eV (14% of their mean), and the worst by 2.5 eV, which can reverse the change on switching. So such a difference may come from the face that was found, and not from the film or electrode."], "members": [{"member": "AlN", "note": "There is one in 58 Å², and the emptied site is 11.8 Å above the bottom cation plane. Its cell has 58 Å², with an electrode strained by up to 3%. It has doubts on a distorted electrode.", "r²SCAN+rVV10": 5.9, "PBEsol": 5.18, "LDA": 5.69, "RPBE": 4.67}, {"member": "Al₀.₆₇Sc₀.₃₃N", "note": "There is one in 55 Å², and the emptied site is 11.8 Å above the bottom cation plane. Its cell has 55 Å², with an electrode strained by up to 1%. It has doubts on a distorted electrode.", "r²SCAN+rVV10": 4.9, "PBEsol": 4.36, "LDA": 4.79, "RPBE": 3.89}], "agreement": {"margin": 0.05, "all methods": {"on_each_member's_sign": {"agree": 2, "disagree": 0}, "on_each_pair's_order": {"agree": 1, "disagree": 0}}, "PBEsol against r²SCAN+rVV10": {"on_each_member's_sign": {"agree": 2, "disagree": 0}, "on_each_pair's_order": {"agree": 1, "disagree": 0}, "mean_difference": -0.63, "mean_absolute_difference_as_percent_of_the_mean_size": 11.7, "mean_absolute_difference_in_changes_between_members_as_percent_of_their_mean_size": 18.0}, "LDA against r²SCAN+rVV10": {"on_each_member's_sign": {"agree": 2, "disagree": 0}, "on_each_pair's_order": {"agree": 1, "disagree": 0}, "mean_difference": -0.16, "mean_absolute_difference_as_percent_of_the_mean_size": 3.0, "mean_absolute_difference_in_changes_between_members_as_percent_of_their_mean_size": 10.0}, "RPBE against r²SCAN+rVV10": {"on_each_member's_sign": {"agree": 2, "disagree": 0}, "on_each_pair's_order": {"agree": 1, "disagree": 0}, "mean_difference": -1.12, "mean_absolute_difference_as_percent_of_the_mean_size": 20.7, "mean_absolute_difference_in_changes_between_members_as_percent_of_their_mean_size": 22.0}}}]}